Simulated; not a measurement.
{"series": "Adsorption of the compounds SiX4 on hydroxylated rutile SnO₂(110), with 4.7 terminal OH and 4.7 bridging OH per nm², beyond DFT", "what_changes": "the ligands", "about": "These values are gathered from the members' own records, and the series may have further members that aren't given here. A pair of members is compared in the methods that have both. The methods disagree on it if two put it in opposite orders, each by more than any stated margin, and it's otherwise too close to tell if one is within that margin. Signs are counted likewise. A percentage is null where the mean size is within the margin. Agreement between methods doesn't show that they're right.", "quantities": [{"quantity": "adsorption energy, in eV", "methods_and_checks": ["Plane-wave PAW DFT, with one adsorbate in a periodic slab's cell. A learned potential proposed the poses, r²SCAN+rVV10 relaxed the best, and the other functionals took its lowest structure, which they relaxed again on metals and left as it was elsewhere, so another form may be lower in them. Each value is for the lowest structure found in which the adsorbate stays whole, counted from the clean slab and the free adsorbate, and is negative for binding. A member that reacted in every start, or in effect in its lowest structure, is missing. Reactions weren't searched for and no barrier was calculated, so a member with no remark on a lower product may be only metastable too. Members can also differ in their cell, as each one's coverage shows, and unlike surfaces in their slab's thickness and in how fully they're ended. The methods beyond DFT are single points on r²SCAN+rVV10's structures. The RPA takes the whole slab and PBEsol's orbitals, and rSE adds renormalised single excitations. A CCSD(T)-corrected value is RPA+rSE's on the slab, or failing that r²SCAN+rVV10's, plus CCSD(T)'s difference from it on a capped cluster."], "members": [{"member": "SiH4", "note": "0.8 per nm²; no bond to the surface; in r²SCAN+rVV10 its class is unchecked against measurements; in RPA+rSE its class is unchecked against measurements", "RPA+rSE": -0.24, "RPA": -0.15, "r²SCAN+rVV10": -0.25, "rev-vdW-DF2": -0.21, "RPBE-D3": -0.22, "HSE06-D3": -0.31, "ωB97M-V": -0.27}, {"member": "SiCl4", "note": "0.8 per nm²; hydrogen-bonded; in r²SCAN+rVV10 its class is unchecked against measurements; in RPA+rSE its class is unchecked against measurements", "RPA+rSE": -0.44, "RPA": -0.32, "r²SCAN+rVV10": -0.46, "rev-vdW-DF2": -0.37, "RPBE-D3": -0.4, "HSE06-D3": -0.56, "ωB97M-V": -0.49}], "agreement": {"margin": 0.05, "all methods": {"on_each_member's_sign": {"agree": 2, "disagree": 0}, "on_each_pair's_order": {"agree": 1, "disagree": 0}}, "RPA against RPA+rSE": {"on_each_member's_sign": {"agree": 2, "disagree": 0}, "on_each_pair's_order": {"agree": 1, "disagree": 0}, "mean_difference": 0.105, "mean_absolute_difference_as_percent_of_the_mean_size": 30.9, "mean_absolute_difference_in_changes_between_members_as_percent_of_their_mean_size": 15.0}, "r²SCAN+rVV10 against RPA+rSE": {"on_each_member's_sign": {"agree": 2, "disagree": 0}, "on_each_pair's_order": {"agree": 1, "disagree": 0}, "mean_difference": -0.015, "mean_absolute_difference_as_percent_of_the_mean_size": 4.4, "mean_absolute_difference_in_changes_between_members_as_percent_of_their_mean_size": 5.0}, "rev-vdW-DF2 against RPA+rSE": {"on_each_member's_sign": {"agree": 2, "disagree": 0}, "on_each_pair's_order": {"agree": 1, "disagree": 0}, "mean_difference": 0.05, "mean_absolute_difference_as_percent_of_the_mean_size": 14.7, "mean_absolute_difference_in_changes_between_members_as_percent_of_their_mean_size": 20.0}, "RPBE-D3 against RPA+rSE": {"on_each_member's_sign": {"agree": 2, "disagree": 0}, "on_each_pair's_order": {"agree": 1, "disagree": 0}, "mean_difference": 0.03, "mean_absolute_difference_as_percent_of_the_mean_size": 8.8, "mean_absolute_difference_in_changes_between_members_as_percent_of_their_mean_size": 10.0}, "HSE06-D3 against RPA+rSE": {"on_each_member's_sign": {"agree": 2, "disagree": 0}, "on_each_pair's_order": {"agree": 1, "disagree": 0}, "mean_difference": -0.095, "mean_absolute_difference_as_percent_of_the_mean_size": 27.9, "mean_absolute_difference_in_changes_between_members_as_percent_of_their_mean_size": 25.0}, "ωB97M-V against RPA+rSE": {"on_each_member's_sign": {"agree": 2, "disagree": 0}, "on_each_pair's_order": {"agree": 1, "disagree": 0}, "mean_difference": -0.04, "mean_absolute_difference_as_percent_of_the_mean_size": 11.8, "mean_absolute_difference_in_changes_between_members_as_percent_of_their_mean_size": 10.0}}}]}